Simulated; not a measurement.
{"subject": "Diffusion of N as an interstitial along the coincidence interface of RuAl(110) with Ti-terminated TiN(111)", "series": ["Interstitials diffusing along the coincidence interface of RuAl(110) with Ti-terminated TiN(111), in which the moving element changes", "Diffusion of N as an interstitial along interfaces of RuAl (CsCl type), in which the liner or cap changes"], "method": "Plane-wave PAW r²SCAN, at a cutoff of 510 eV, with no spin–orbit coupling, zero-point energy, tunnelling or entropy. The periodic cell has 303 sites and one defect, 8.9 Å from its images. Its size is fixed, as are the atoms at its second interface, 12.9 Å away through the RuAl and 9.5 Å on the other side. The perfect crystal's cell has 128 sites, and meshes that are about as dense. A learned potential proposed the defect's forms and the hops between them, some of several atoms at once, from 4.5 Å into the RuAl, where heights are negative, to 1.0 Å beyond the interface. The guest wasn't tried on the sites of the TiN or inside that, where it may lie lower. An optimiser of ours then relaxed on r²SCAN's forces the forms that might be lowest, and the forms and saddles of the lowest routes, aiming at 0.03 eV/Å, on 3 k-points and with a Gaussian smearing of 0.25 eV. Those runs had no spin. Hops in which atoms pass from site to site in a ring round the cell, or that take an antisite about half its width from the rest of the defect, were left out. Each relaxed hop was traced from end to end, in steps that move no atom by more than about 1 Å, so a short one may have no points but its ends and its top. No frequencies were calculated. Each energy is a single point on 17 k-points, with a search for lower electronic states, extrapolated from a smearing of 0.15 eV. There the program solves a few k-points and interpolates to the rest, and the search's trials take a coarser mesh. The other methods are such single points on r²SCAN's deciding structures, on 17 k-points, scaled to their own volume of RuAl: PBEsol (480 eV, lengths × 0.9975) and RPBE (480 eV, lengths × 1.0131). Lengths, charges and moments are r²SCAN's. A route is a chain of hops that carries N on without end, at least partly along the named direction, and its migration barrier is its highest point over that defect's lowest form. Each migration barrier counts from the lowest state in its own cell, so where the interface binds the mover it can have a higher one than the crystal and still carry more.", "known_errors": "In random cases without a gap, a second search, twice as hard and on another potential, changed the easiest direction's value by 0.03 eV on average (2% of the mean value), and by over 0.1 eV in 4 of 32, and the other direction's by 0.02 eV on average (1% of the mean value), and by over 0.1 eV in 3 of 32. In tests, mostly of metals' grain boundaries, a new search in a cell of about twice the area changed the easiest direction's value by 0.15 eV on average (8% of the mean value), and by over 0.1 eV in 7 of 12, and the other direction's by 0.13 eV on average (6% of the mean value), and by over 0.1 eV in 3 of 11. One ordered boundary or interface at 0 K isn't a real one, which is more disordered and has many routes.", "lab_check": "This sort missed its lab check, of activation energies along wires' interfaces. Differences between liners or caps were off by 0.39 eV, or 128% of their measured size. Real liners and caps are often amorphous, and ours are crystals.", "clean_interface": {"method": "r²SCAN", "surface_cells_of_wire_and_partner": [13, 21], "angle_between_their_shortest_lattice_vectors_deg": 11.3, "wire_strain_percent": 0, "partner_principal_strains_percent": [1.7, -1.2], "wire_thickness_A": 12.9, "partner_thickness_A": 9.5, "wire_atoms_in_a_full_layer": 26, "wire_atoms_added_at_the_interface": 0, "wires_outer_layers": [{"atoms": 26, "spacing_from_the_partners_first_layer_A": 2.29}], "pairs_across_the_interface": {"Al-N": {"shortest_A": 3.57}, "Al-Ti": {"shortest_A": 2.63, "within_3.37_A": {"pairs_per_nm2": 20.8, "mean_A": 2.97}}, "Ru-N": {"shortest_A": 3.34}, "Ru-Ti": {"shortest_A": 2.37, "within_3.67_A": {"pairs_per_nm2": 28.1, "mean_A": 2.94}}}, "work_of_separation_J_m2": 4.7, "work_of_parting_one_layer_within_the_wire_J_m2": 4.18, "found_by": "learned potentials' searches over translations and the number of the wire's formula units, with the lowest forms relaxed in r²SCAN. The orientation and termination were chosen, and the interface was kept sharp."}, "in_the_perfect_crystal": [{"defect": "N as an interstitial", "searched": {"PET-MAD": {"starts": 23, "forms": 2, "paths": 15}, "r²SCAN": {"forms": 2, "paths": 1}}, "forms": [{"form": "A", "N": {"neighbours_A": {"Al": [1.83, 1.83], "Ru": [2.1, 2.1, 2.1, 2.1]}, "next_atom_beyond_those_A": 3.36, "Voronoi_volume_A3": 8.0, "Bader_charge_e": -1.76}, "over_the_lowest_form_eV": {"r²SCAN": 0.0}}, {"form": "B", "N": {"neighbours_A": {"Ru": [1.79, 1.79], "Al": [2.21, 2.21, 2.21, 2.21]}, "next_atom_beyond_those_A": 3.33, "Voronoi_volume_A3": 8.7, "Bader_charge_e": -1.59}, "over_the_lowest_form_eV": {"r²SCAN": 1.58}}], "main_hops": [{"hop": 1, "between_forms": ["A", "B"], "atoms_that_move_A": [["N", 1.49]], "N_at_the_top": {"neighbours_A": {"Ru": [1.83, 1.83], "Al": [1.97, 1.97]}, "next_atom_beyond_those_A": 2.59, "Voronoi_volume_A3": 8.9, "Bader_charge_e": -1.58}, "top_over_its_two_ends_eV": {"r²SCAN": [1.97, 0.39]}, "top_over_the_lowest_form_eV": {"r²SCAN": 1.97}}], "lowest_route_in_any_direction": {"hops_in_a_repeat": 2, "repeat_A": 2.98, "highest_hop": 1, "migration_barrier_eV": {"r²SCAN": 1.97, "PBEsol": 1.8, "RPBE": 1.64}}}], "at_the_interface": [{"defect": "N as an interstitial", "searched": {"PET-MAD": {"starts": 224, "forms": 67, "paths": 326}, "r²SCAN": {"forms": 9, "paths": 9, "further_tops_looked_at": 3}}, "forms": [{"form": "A", "N": {"height_A": 0.0, "neighbours_A": {"Al": [1.92], "Ti": [2.0, 2.04, 2.16], "Ru": [2.01, 2.11]}, "next_atom_beyond_those_A": 2.86, "Voronoi_volume_A3": 8.5, "Bader_charge_e": -1.76}, "over_the_lowest_form_eV": {"r²SCAN": 0.0}}, {"form": "B", "N": {"height_A": -0.07, "neighbours_A": {"Ti": [1.94, 2.12, 2.3], "Al": [1.96], "Ru": [1.99, 2.14]}, "next_atom_beyond_those_A": 2.84, "Voronoi_volume_A3": 9.5}, "over_the_lowest_form_eV": {"r²SCAN": 0.83}}, {"form": "C", "N": {"height_A": -0.1, "neighbours_A": {"Al": [1.97, 2.12], "Ti": [2.02, 2.1, 2.25], "Ru": [2.26, 2.43]}, "next_atom_beyond_those_A": 2.83, "Voronoi_volume_A3": 9.2, "Bader_charge_e": -1.91}, "over_the_lowest_form_eV": {"r²SCAN": 0.83}}, {"form": "D", "N": {"height_A": -0.05, "neighbours_A": {"Al": [1.96], "Ti": [1.97, 2.15, 2.15], "Ru": [1.98, 2.05], "N": [2.51]}, "next_atom_beyond_those_A": 3.23, "Voronoi_volume_A3": 8.5, "Bader_charge_e": -1.73}, "over_the_lowest_form_eV": {"r²SCAN": 0.99}}, {"form": "E", "N": {"height_A": -0.1, "neighbours_A": {"Al": [1.93], "Ti": [1.97, 2.1, 2.27], "Ru": [2.02, 2.12]}, "next_atom_beyond_those_A": 2.53, "Voronoi_volume_A3": 9.3, "Bader_charge_e": -1.69}, "over_the_lowest_form_eV": {"r²SCAN": 1.09}}, {"form": "F", "N": {"height_A": 0.09, "neighbours_A": {"Al": [1.86], "Ti": [1.94, 2.0, 2.04], "Ru": [2.12]}, "next_atom_beyond_those_A": 2.63, "Voronoi_volume_A3": 9.0, "Bader_charge_e": -1.84}, "over_the_lowest_form_eV": {"r²SCAN": 1.11}}, {"form": "G", "N": {"height_A": -0.02, "neighbours_A": {"Ti": [1.97, 2.01, 2.26], "Ru": [2.03], "Al": [2.07, 2.18]}, "next_atom_beyond_those_A": 2.72, "Voronoi_volume_A3": 9.4, "Bader_charge_e": -1.84}, "over_the_lowest_form_eV": {"r²SCAN": 1.34}}, {"form": "H", "N": {"height_A": -0.06, "neighbours_A": {"Al": [1.87], "Ti": [1.98, 2.1, 2.22], "Ru": [2.04, 2.32]}, "next_atom_beyond_those_A": 2.51, "Voronoi_volume_A3": 9.3}, "over_the_lowest_form_eV": {"r²SCAN": 1.41}}], "main_hops": [{"hop": 1, "between_forms": ["B", "C"], "atoms_that_move_A": [["N", 2.48]], "N_at_the_top": {"height_A": 0.01, "neighbours_A": {"Ti": [1.9, 2.08, 2.18], "Ru": [1.97], "Al": [1.99]}, "next_atom_beyond_those_A": 2.45, "Voronoi_volume_A3": 9.3, "Bader_charge_e": -1.74}, "top_over_its_two_ends_eV": {"r²SCAN": [0.94, 0.93]}, "top_over_the_lowest_form_eV": {"r²SCAN": 1.77}}, {"hop": 2, "between_forms": ["E", "C"], "atoms_that_move_A": [["N", 1.81]], "N_at_the_top": {"height_A": -0.1, "neighbours_A": {"Ti": [1.88, 2.02], "Al": [1.91], "Ru": [1.95]}, "next_atom_beyond_those_A": 2.61, "Voronoi_volume_A3": 9.8, "Bader_charge_e": -1.7}, "top_over_its_two_ends_eV": {"r²SCAN": [0.71, 0.97]}, "top_over_the_lowest_form_eV": {"r²SCAN": 1.8}}, {"hop": 3, "between_forms": ["D", "G"], "atoms_that_move_A": [["N", 2.34]], "N_at_the_top": {"height_A": -0.01, "neighbours_A": {"Ti": [1.9, 2.13, 2.22], "Ru": [1.94, 2.0], "Al": [2.36], "N": [2.48]}, "next_atom_beyond_those_A": 2.83, "Voronoi_volume_A3": 9.2, "Bader_charge_e": -1.53}, "top_over_its_two_ends_eV": {"r²SCAN": [1.06, 0.71]}, "top_over_the_lowest_form_eV": {"r²SCAN": 2.05}}, {"hop": 4, "between_forms": ["F", "H"], "atoms_that_move_A": [["N", 1.96]], "N_at_the_top": {"height_A": 0.03, "neighbours_A": {"Al": [1.8], "Ti": [1.86, 2.05, 2.29], "Ru": [2.23]}, "next_atom_beyond_those_A": 2.77, "Voronoi_volume_A3": 9.7, "Bader_charge_e": -1.78}, "top_over_its_two_ends_eV": {"r²SCAN": [1.2, 0.9]}, "top_over_the_lowest_form_eV": {"r²SCAN": 2.31}}], "lowest_route_along_[001]": {"hops_in_a_repeat": 8, "repeat_A": {"[001]": 2.98, "[1-10]": 8.44}, "highest_hop": 4, "migration_barrier_eV": {"r²SCAN": 2.31, "PBEsol": 2.36, "RPBE": 2.08}}, "lowest_route_along_[1-10]": {"hops_in_a_repeat": 8, "repeat_A": {"[001]": 2.98, "[1-10]": 8.44}, "highest_hop": 4, "migration_barrier_eV": {"r²SCAN": 2.31, "PBEsol": 2.36, "RPBE": 2.08}}}], "result": {"in the perfect crystal": {"migration_barrier_eV": {"r²SCAN": 1.97, "PBEsol": 1.8, "RPBE": 1.64}}, "along [001]": {"migration_barrier_eV": {"r²SCAN": 2.31, "PBEsol": 2.36, "RPBE": 2.08}}, "along [1-10]": {"migration_barrier_eV": {"r²SCAN": 2.31, "PBEsol": 2.36, "RPBE": 2.08}}, "segregation_energy_eV_negative_if_bound": {"r²SCAN": -2.3, "PBEsol": -2.33, "RPBE": -2.19}, "easiest_top_over_the_lowest_state_in_the_perfect_crystal_eV": {"r²SCAN": 0.01, "PBEsol": 0.03, "RPBE": -0.11}, "easiest_direction_less_the_perfect_crystal_eV": {"r²SCAN": 0.34, "PBEsol": 0.57, "RPBE": 0.44}, "agreement": "The methods agree on the sign. In r²SCAN, PBEsol and RPBE the migration barrier is higher along the interface. They span 0.23 eV, or 40% of the largest.", "with_the_segregation_energy_counted": {"about": "That difference plus the segregation energy is the change in the activation energy of the flux that this defect carries, while it's dilute and in equilibrium with the perfect crystal. A strongly bound one soon fills its sites, and then gains less. Another defect may carry more.", "easiest_direction_less_the_perfect_crystal_eV": {"r²SCAN": -1.96, "PBEsol": -1.77, "RPBE": -1.75}, "agreement": "The methods agree on the sign. In r²SCAN, PBEsol and RPBE that flux has a lower activation energy along the interface. They span 0.21 eV, or 11% of the largest."}, "log10_rates": {"about": "The common logarithm of (kT/h) exp(−E/kT), per second, with that migration barrier as E. The prefactor is assumed, and entropies and correlation are left out, so it may be off by a few powers of ten. It's for a defect that is already there.", "at_100_C": {"easiest direction": {"r²SCAN": -18.3, "PBEsol": -19.0, "RPBE": -15.2, "spread": 3.8}, "perfect crystal": {"r²SCAN": -13.7, "PBEsol": -11.4, "RPBE": -9.3, "spread": 4.4}}, "at_400_C": {"easiest direction": {"r²SCAN": -4.1, "PBEsol": -4.5, "RPBE": -2.4, "spread": 2.1}, "perfect crystal": {"r²SCAN": -1.6, "PBEsol": -0.3, "RPBE": 0.9, "spread": 2.5}}}}, "structures": {"of": "N as an interstitial, at the interface, relaxed in r²SCAN", "cell_A": [[-2.9827, 8.4365, 0.0], [-17.8964, -4.2182, 0.0], [0.049, 0.2962, 22.4024]], "interface_at_z_A": 11.2, "symbols": "Ru Al Ru Al Ru Al Ru Al Ru Al Ru Al Ru Al Ru Al Ru Al Ru Al Ru Al Ru Al Ru Al N N N N N N N N N N N N N N N N N N N N N Ti Ti Ti Ti Ti Ti Ti Ti Ti Ti Ti Ti Ti Ti Ti Ti Ti Ti Ti Ti Ti Ru Al Ru Al Ru Al Ru Al Ru Al Ru Al Ru Al Ru Al Ru Al Ru Al Ru Al Ru Al Ru Al Ru Al Ru Al Ru Al Ru Al Ru Al Ru Al Ru Al Ru Al Ru Al Ru Al Ru Al Ru Al Ru Al Ru Al Ru Al Ru Al Ru Al Ru Al Ru Al Ru Al Ru Al Ru Al Ru Al Ru Al Ru Al Ru Al Ru Al Ru Al Ru Al Ru Al Ru Al Ru Al Ru Al Ru Al Ru Al Ru Al Ru Al Ru Al Ru Al Ru Al Ru Al Ru Al Ru Al Ru Al Ru Al Ru Al Ru Al Ru Al Ru Al Ru Al Ru Al Ru Al Ti Ti Ti Ti Ti Ti Ti Ti Ti Ti Ti Ti Ti Ti Ti Ti Ti Ti Ti Ti Ti N N N N N N N N N N N N N N N N N N N N N Ti Ti Ti Ti Ti Ti Ti Ti Ti Ti Ti Ti Ti Ti Ti Ti Ti Ti Ti Ti Ti N N N N N N N N N N N N N N N N N N N N N Ti Ti Ti Ti Ti Ti Ti Ti Ti Ti Ti Ti Ti Ti Ti Ti Ti Ti Ti Ti Ti N", "lowest_form_A": [[2.46, -3.58, 21.7], [4.03, -1.59, 21.94], [2.43, 0.59, 21.65], [6.95, -5.81, 21.9], [5.5, -3.69, 21.69], [7.13, -1.67, 21.92], [5.54, 0.42, 21.64], [10.02, -5.96, 21.93], [8.54, -3.8, 21.67], [10.15, -1.69, 21.92], [8.69, 0.41, 21.73], [10.09, 2.45, 22.09], [11.52, -3.85, 21.67], [13.08, -1.67, 21.99], [11.71, 0.44, 21.82], [12.99, 2.6, 22.22], [14.39, -3.86, 21.79], [15.88, -1.57, 22.02], [14.58, 0.6, 21.77], [15.89, 2.76, 22.1], [17.24, -3.67, 21.85], [18.79, -1.5, 21.97], [17.43, 0.62, 21.72], [0.96, -1.46, 21.97], [20.23, -3.58, 21.75], [3.88, -5.7, 21.92], [9.23, -0.11, 18.36], [12.22, -0.7, 18.42], [15.25, -1.31, 18.45], [4.32, -1.76, 18.39], [7.28, -2.34, 18.38], [10.26, -2.91, 18.4], [13.26, -3.51, 18.44], [16.29, -4.15, 18.46], [17.26, 0.86, 18.39], [2.36, -3.97, 18.36], [5.34, -4.56, 18.34], [8.31, -5.13, 18.35], [11.27, -5.74, 18.42], [11.25, 2.1, 18.47], [14.26, 1.48, 18.45], [18.28, -1.94, 18.45], [3.39, -6.77, 18.4], [6.34, -7.37, 18.36], [6.27, 0.48, 18.34], [16.31, 3.66, 18.43], [1.38, -1.17, 18.41], [7.88, 1.0, 19.54], [10.84, 0.4, 19.61], [13.87, -0.18, 19.61], [3.0, -0.6, 19.55], [5.92, -1.18, 19.51], [8.88, -1.78, 19.5], [11.91, -2.39, 19.59], [14.98, -3.02, 19.61], [15.96, 1.95, 19.55], [18.94, 1.32, 19.56], [4.02, -3.47, 19.6], [6.99, -4.0, 19.59], [9.95, -4.54, 19.56], [12.9, -5.14, 19.56], [12.93, 2.61, 19.59], [16.93, -0.79, 19.58], [20.0, -1.41, 19.52], [5.09, -6.22, 19.53], [7.98, -6.8, 19.52], [18.03, -3.61, 19.62], [17.98, 4.23, 19.57], [2.46, -1.86, 1.56], [3.97, 0.22, 1.48], [5.43, -6.1, 1.53], [6.97, -4.03, 1.49], [5.48, -1.91, 1.54], [7.0, 0.16, 1.5], [8.46, -6.15, 1.52], [9.98, -4.06, 1.51], [8.5, -1.94, 1.55], [10.0, 0.15, 1.6], [11.45, -6.18, 1.6], [12.92, -4.04, 1.6], [11.47, -1.94, 1.6], [12.98, 0.19, 1.66], [11.44, 2.28, 1.73], [15.86, -4.0, 1.67], [14.42, -1.9, 1.64], [15.91, 0.24, 1.62], [14.42, 2.35, 1.74], [18.83, -3.95, 1.62], [17.37, -1.86, 1.63], [18.85, 0.27, 1.54], [17.37, 2.38, 1.63], [3.93, -8.17, 1.53], [2.44, -6.06, 1.58], [3.95, -3.97, 1.5], [2.48, 0.22, 3.62], [6.96, -6.12, 3.64], [5.46, -4.01, 3.6], [6.97, -1.91, 3.65], [5.48, 0.2, 3.61], [9.95, -6.13, 3.68], [8.47, -4.02, 3.61], [9.96, -1.91, 3.7], [8.46, 0.19, 3.66], [9.93, 2.31, 3.78], [11.44, -4.02, 3.67], [12.93, -1.9, 3.76], [11.44, 0.2, 3.73], [12.92, 2.32, 3.83], [14.41, -4.01, 3.74], [15.9, -1.89, 3.78], [14.43, 0.22, 3.75], [15.91, 2.34, 3.8], [17.39, -3.99, 3.74], [18.87, -1.88, 3.74], [17.4, 0.23, 3.71], [0.99, -1.88, 3.71], [20.37, -3.98, 3.68], [3.96, -6.11, 3.67], [2.46, -3.99, 3.64], [3.97, -1.9, 3.65], [5.48, -6.13, 5.75], [6.96, -4.01, 5.67], [5.46, -1.9, 5.74], [6.96, 0.22, 5.74], [8.46, -6.11, 5.76], [9.96, -3.99, 5.73], [8.44, -1.88, 5.77], [9.93, 0.23, 5.8], [11.43, -6.1, 5.83], [12.92, -3.99, 5.83], [11.43, -1.87, 5.84], [12.92, 0.23, 5.85], [11.42, 2.34, 5.9], [15.9, -4.0, 5.86], [14.41, -1.88, 5.89], [15.92, 0.21, 5.86], [14.42, 2.33, 5.9], [18.9, -4.01, 5.82], [17.4, -1.9, 5.88], [18.89, 0.2, 5.8], [17.41, 2.31, 5.84], [1.01, 0.2, 5.76], [2.49, -6.13, 5.81], [3.96, -4.02, 5.71], [2.49, -1.91, 5.77], [3.99, 0.21, 5.71], [5.48, -4.04, 7.77], [6.9, -1.87, 7.84], [5.47, 0.22, 7.85], [9.94, -6.08, 7.91], [8.45, -3.96, 7.78], [9.89, -1.83, 7.91], [8.42, 0.26, 7.91], [9.91, 2.38, 8.0], [11.42, -3.94, 7.91], [12.89, -1.84, 8.01], [11.39, 0.26, 7.95], [12.91, 2.35, 8.02], [14.41, -3.97, 7.98], [15.92, -1.89, 8.02], [14.4, 0.23, 7.97], [15.93, 2.3, 7.99], [17.43, -4.02, 7.97], [18.93, -1.94, 7.97], [17.42, 0.19, 7.97], [1.03, -1.94, 7.89], [20.43, -4.05, 7.91], [4.03, -6.16, 7.87], [2.51, -4.05, 7.88], [3.98, -1.92, 7.84], [2.53, 0.18, 7.85], [7.01, -6.12, 7.83], [5.33, -2.01, 10.13], [6.85, 0.28, 9.91], [8.53, -5.97, 10.13], [9.85, -3.84, 9.82], [8.21, -1.83, 10.09], [9.78, 0.3, 9.99], [11.4, -5.97, 10.24], [12.9, -3.86, 9.98], [11.24, -1.79, 10.18], [12.8, 0.29, 9.99], [11.39, 2.41, 10.24], [15.97, -4.02, 10.01], [14.38, -1.8, 10.27], [15.89, 0.19, 9.98], [14.45, 2.3, 10.22], [19.02, -4.11, 9.97], [17.49, -1.98, 10.27], [18.96, 0.05, 9.96], [17.49, 2.18, 10.18], [1.15, 0.26, 9.84], [2.65, -6.22, 10.17], [4.07, -4.19, 9.82], [2.52, -2.05, 10.08], [4.06, 0.18, 9.88], [5.7, -6.16, 10.07], [6.95, -3.98, 9.69], [12.93, 2.61, 12.33], [15.88, 2.07, 12.34], [18.88, 1.5, 12.42], [8.01, 1.01, 12.32], [11.03, 0.4, 12.42], [14.0, -0.2, 12.4], [16.93, -0.79, 12.37], [19.83, -1.39, 12.36], [2.94, -0.58, 12.34], [6.04, -1.19, 12.3], [9.07, -1.78, 12.3], [12.04, -2.39, 12.37], [14.93, -3.03, 12.39], [17.84, -3.61, 12.38], [17.87, 4.22, 12.38], [3.96, -3.33, 12.36], [6.98, -3.98, 12.32], [10.0, -4.67, 12.36], [12.95, -5.28, 12.35], [4.88, -6.17, 12.31], [7.92, -6.8, 12.3], [12.64, 0.95, 13.54], [15.6, 0.37, 13.53], [18.53, -0.24, 13.54], [7.69, -0.68, 13.49], [10.69, -1.27, 13.55], [13.65, -1.86, 13.57], [16.57, -2.46, 13.55], [19.51, -3.05, 13.52], [2.66, -2.23, 13.52], [5.65, -2.85, 13.46], [8.66, -3.47, 13.44], [11.64, -4.08, 13.5], [14.6, -4.69, 13.56], [14.58, 3.17, 13.57], [17.55, 2.59, 13.57], [3.61, -5.03, 13.5], [6.61, -5.67, 13.46], [9.64, -6.3, 13.47], [9.65, 1.53, 13.51], [1.64, 0.57, 13.49], [4.66, -0.07, 13.45], [11.3, 2.08, 14.73], [14.26, 1.49, 14.73], [17.23, 0.9, 14.74], [6.31, 0.48, 14.67], [9.31, -0.12, 14.72], [12.3, -0.72, 14.76], [15.27, -1.33, 14.76], [18.23, -1.92, 14.73], [1.35, -1.1, 14.75], [4.34, -1.72, 14.68], [7.33, -2.35, 14.65], [10.31, -2.94, 14.69], [13.27, -3.54, 14.74], [16.24, -4.14, 14.77], [16.24, 3.71, 14.76], [2.31, -3.92, 14.71], [5.3, -4.53, 14.67], [8.3, -5.15, 14.67], [11.3, -5.76, 14.7], [3.31, -6.73, 14.7], [6.3, -7.34, 14.66], [10.95, 0.42, 15.98], [13.93, -0.18, 16.0], [16.91, -0.79, 15.99], [5.98, -1.2, 15.91], [8.96, -1.8, 15.93], [11.95, -2.4, 15.98], [14.93, -3.0, 16.0], [17.91, -3.6, 16.0], [18.91, 1.42, 15.97], [4.0, -3.41, 15.93], [6.98, -4.01, 15.91], [9.96, -4.61, 15.93], [12.94, -5.21, 15.98], [12.94, 2.63, 16.0], [15.92, 2.03, 15.99], [19.9, -1.4, 15.96], [5.0, -6.22, 15.92], [7.97, -6.82, 15.91], [7.97, 1.02, 15.93], [17.91, 4.24, 15.97], [3.01, -0.59, 15.94], [9.61, 1.56, 17.22], [12.58, 0.97, 17.26], [15.57, 0.34, 17.24], [4.65, -0.06, 17.16], [7.61, -0.66, 17.15], [10.6, -1.26, 17.19], [13.61, -1.86, 17.24], [16.61, -2.47, 17.27], [17.61, 2.54, 17.22], [2.68, -2.3, 17.2], [5.66, -2.87, 17.19], [8.62, -3.46, 17.18], [11.6, -4.05, 17.21], [14.6, -4.67, 17.24], [14.61, 3.16, 17.25], [18.57, -0.28, 17.21], [3.68, -5.09, 17.17], [6.67, -5.68, 17.15], [9.64, -6.28, 17.17], [19.59, -3.08, 17.23], [1.68, 0.54, 17.2], [1.17, -1.09, 11.21]], "top_of_the_easiest_route_A": [[2.46, -3.58, 21.7], [4.03, -1.59, 21.94], [2.43, 0.59, 21.65], [6.95, -5.81, 21.9], [5.5, -3.69, 21.69], [7.13, -1.67, 21.92], [5.54, 0.42, 21.64], [10.02, -5.96, 21.93], [8.54, -3.8, 21.67], [10.15, -1.69, 21.92], [8.69, 0.41, 21.73], [10.09, 2.45, 22.09], [11.52, -3.85, 21.67], [13.08, -1.67, 21.99], [11.71, 0.44, 21.82], [12.99, 2.6, 22.22], [14.39, -3.86, 21.79], [15.88, -1.57, 22.02], [14.58, 0.6, 21.77], [15.89, 2.76, 22.1], [17.24, -3.67, 21.85], [18.79, -1.5, 21.97], [17.43, 0.62, 21.72], [0.96, -1.46, 21.97], [20.23, -3.58, 21.75], [3.88, -5.7, 21.92], [9.23, -0.11, 18.36], [12.22, -0.7, 18.42], [15.25, -1.31, 18.45], [4.32, -1.76, 18.39], [7.28, -2.34, 18.38], [10.26, -2.91, 18.4], [13.26, -3.51, 18.44], [16.29, -4.15, 18.46], [17.26, 0.86, 18.39], [2.36, -3.97, 18.36], [5.34, -4.56, 18.34], [8.31, -5.13, 18.35], [11.27, -5.74, 18.42], [11.25, 2.1, 18.47], [14.26, 1.48, 18.45], [18.28, -1.94, 18.45], [3.39, -6.77, 18.4], [6.34, -7.37, 18.36], [6.27, 0.48, 18.34], [16.31, 3.66, 18.43], [1.38, -1.17, 18.41], [7.88, 1.0, 19.54], [10.84, 0.4, 19.61], [13.87, -0.18, 19.61], [3.0, -0.6, 19.55], [5.92, -1.18, 19.51], [8.88, -1.78, 19.5], [11.91, -2.39, 19.59], [14.98, -3.02, 19.61], [15.96, 1.95, 19.55], [18.94, 1.32, 19.56], [4.02, -3.47, 19.6], [6.99, -4.0, 19.59], [9.95, -4.54, 19.56], [12.9, -5.14, 19.56], [12.93, 2.61, 19.59], [16.93, -0.79, 19.58], [20.0, -1.41, 19.52], [5.09, -6.22, 19.53], [7.98, -6.8, 19.52], [18.03, -3.61, 19.62], [17.98, 4.23, 19.57], [2.46, -1.82, 1.56], [3.96, 0.25, 1.48], [5.44, -6.06, 1.53], [6.98, -4.0, 1.49], [5.49, -1.87, 1.54], [7.0, 0.2, 1.5], [8.46, -6.11, 1.52], [9.98, -4.02, 1.51], [8.5, -1.91, 1.55], [10.01, 0.18, 1.59], [11.46, -6.14, 1.6], [12.93, -4.01, 1.6], [11.47, -1.9, 1.6], [12.99, 0.22, 1.65], [11.45, 2.32, 1.73], [15.87, -3.96, 1.67], [14.42, -1.87, 1.64], [15.92, 0.27, 1.61], [14.43, 2.39, 1.74], [18.84, -3.91, 1.62], [17.38, -1.82, 1.63], [18.86, 0.3, 1.54], [17.38, 2.42, 1.64], [3.93, -8.13, 1.52], [2.44, -6.02, 1.58], [3.95, -3.94, 1.5], [2.48, 0.3, 3.62], [6.96, -6.04, 3.64], [5.47, -3.93, 3.6], [6.98, -1.83, 3.65], [5.47, 0.28, 3.6], [9.96, -6.05, 3.67], [8.48, -3.94, 3.61], [9.98, -1.84, 3.7], [8.47, 0.26, 3.64], [9.94, 2.38, 3.77], [11.45, -3.95, 3.67], [12.95, -1.84, 3.76], [11.47, 0.27, 3.71], [12.95, 2.4, 3.83], [14.42, -3.94, 3.74], [15.92, -1.82, 3.77], [14.44, 0.28, 3.74], [15.93, 2.41, 3.8], [17.4, -3.92, 3.75], [18.89, -1.81, 3.73], [17.41, 0.3, 3.7], [1.0, -1.81, 3.72], [20.38, -3.91, 3.68], [3.97, -6.03, 3.67], [2.48, -3.92, 3.64], [3.97, -1.82, 3.65], [5.48, -6.01, 5.75], [6.97, -3.89, 5.67], [5.46, -1.78, 5.74], [6.96, 0.33, 5.7], [8.46, -5.98, 5.75], [9.97, -3.88, 5.74], [8.46, -1.77, 5.77], [9.97, 0.32, 5.76], [11.45, -5.99, 5.82], [12.94, -3.89, 5.83], [11.46, -1.78, 5.84], [12.95, 0.32, 5.84], [11.44, 2.44, 5.88], [15.93, -3.91, 5.86], [14.44, -1.79, 5.89], [15.94, 0.3, 5.84], [14.45, 2.42, 5.9], [18.92, -3.92, 5.83], [17.42, -1.81, 5.87], [18.91, 0.3, 5.77], [17.43, 2.41, 5.86], [1.01, 0.31, 5.75], [2.51, -6.03, 5.81], [3.98, -3.91, 5.7], [2.5, -1.81, 5.8], [3.98, 0.33, 5.7], [5.48, -3.85, 7.77], [6.92, -1.7, 7.82], [5.46, 0.39, 7.8], [9.94, -5.87, 7.86], [8.46, -3.8, 7.79], [9.93, -1.7, 7.91], [8.47, 0.4, 7.82], [9.95, 2.52, 7.98], [11.44, -3.81, 7.92], [12.93, -1.72, 8.0], [11.42, 0.39, 7.93], [12.94, 2.46, 8.01], [14.45, -3.85, 7.98], [15.96, -1.79, 8.02], [14.44, 0.34, 7.96], [15.97, 2.41, 8.01], [17.46, -3.91, 7.97], [18.96, -1.83, 7.97], [17.46, 0.29, 7.94], [1.04, -1.82, 7.96], [20.45, -3.93, 7.92], [4.05, -6.01, 7.88], [2.52, -3.93, 7.85], [3.99, -1.76, 7.9], [2.51, 0.32, 7.85], [6.99, -5.95, 7.82], [5.48, -1.68, 10.1], [6.97, 0.67, 9.66], [8.46, -5.73, 10.13], [9.89, -3.65, 9.86], [8.29, -1.66, 10.05], [9.82, 0.47, 9.94], [11.43, -5.78, 10.22], [12.97, -3.73, 10.0], [11.32, -1.62, 10.2], [12.84, 0.42, 9.97], [11.42, 2.53, 10.22], [16.01, -3.91, 10.01], [14.46, -1.69, 10.27], [15.95, 0.31, 9.97], [14.47, 2.4, 10.22], [19.07, -3.98, 9.99], [17.55, -1.87, 10.25], [19.0, 0.2, 9.93], [17.5, 2.33, 10.22], [1.15, 0.28, 9.93], [2.73, -6.06, 10.14], [4.07, -3.9, 9.77], [2.51, -1.86, 10.2], [3.99, 0.38, 9.82], [5.66, -5.94, 10.06], [6.93, -3.76, 9.72], [12.92, 2.61, 12.32], [15.89, 2.08, 12.33], [18.87, 1.49, 12.37], [7.91, 0.9, 12.26], [11.01, 0.38, 12.41], [13.98, -0.22, 12.38], [16.9, -0.81, 12.36], [19.81, -1.42, 12.33], [2.99, -0.64, 12.33], [6.0, -1.25, 12.54], [9.11, -1.85, 12.3], [12.01, -2.44, 12.37], [14.89, -3.05, 12.38], [17.81, -3.62, 12.39], [17.83, 4.22, 12.4], [3.95, -3.38, 12.37], [6.99, -4.07, 12.35], [9.98, -4.73, 12.34], [12.92, -5.31, 12.33], [4.88, -6.24, 12.3], [7.99, -6.89, 12.27], [12.62, 0.94, 13.52], [15.58, 0.37, 13.52], [18.52, -0.23, 13.51], [7.7, -0.73, 13.54], [10.68, -1.29, 13.54], [13.63, -1.87, 13.56], [16.54, -2.46, 13.54], [19.5, -3.07, 13.51], [2.66, -2.27, 13.53], [5.65, -2.98, 13.52], [8.65, -3.52, 13.45], [11.62, -4.13, 13.5], [14.58, -4.71, 13.56], [14.57, 3.16, 13.57], [17.55, 2.57, 13.56], [3.6, -5.08, 13.48], [6.62, -5.73, 13.45], [9.64, -6.36, 13.48], [9.64, 1.5, 13.49], [1.64, 0.52, 13.47], [4.65, -0.1, 13.53], [11.3, 2.06, 14.72], [14.25, 1.48, 14.72], [17.22, 0.9, 14.72], [6.31, 0.46, 14.75], [9.3, -0.15, 14.72], [12.29, -0.74, 14.75], [15.26, -1.34, 14.75], [18.23, -1.94, 14.72], [1.34, -1.13, 14.71], [4.31, -1.78, 14.73], [7.35, -2.41, 14.7], [10.3, -2.98, 14.69], [13.25, -3.56, 14.74], [16.23, -4.14, 14.77], [16.24, 3.7, 14.75], [2.29, -3.96, 14.7], [5.3, -4.59, 14.69], [8.3, -5.19, 14.66], [11.31, -5.8, 14.68], [3.3, -6.77, 14.68], [6.29, -7.38, 14.66], [10.95, 0.41, 15.97], [13.93, -0.18, 15.99], [16.9, -0.8, 15.98], [5.98, -1.24, 15.94], [8.97, -1.82, 15.94], [11.95, -2.41, 15.97], [14.92, -3.0, 16.0], [17.9, -3.6, 15.99], [18.9, 1.4, 15.96], [3.99, -3.44, 15.94], [6.98, -4.05, 15.92], [9.96, -4.63, 15.93], [12.94, -5.22, 15.97], [12.94, 2.62, 16.0], [15.91, 2.02, 15.98], [19.89, -1.41, 15.96], [4.99, -6.25, 15.93], [7.96, -6.84, 15.92], [7.98, 1.0, 15.95], [17.91, 4.22, 15.96], [3.0, -0.62, 15.94], [9.61, 1.56, 17.22], [12.58, 0.97, 17.26], [15.57, 0.34, 17.24], [4.65, -0.07, 17.17], [7.62, -0.67, 17.16], [10.61, -1.26, 17.19], [13.61, -1.87, 17.24], [16.61, -2.47, 17.27], [17.6, 2.53, 17.22], [2.67, -2.31, 17.2], [5.66, -2.88, 17.2], [8.62, -3.47, 17.18], [11.6, -4.06, 17.21], [14.6, -4.68, 17.23], [14.61, 3.15, 17.24], [18.56, -0.28, 17.21], [3.67, -5.1, 17.17], [6.67, -5.7, 17.15], [9.64, -6.28, 17.17], [19.58, -3.08, 17.23], [1.68, 0.53, 17.2], [6.36, 0.03, 11.23]]}, "run_times": ["search for forms and paths on the learned potential PET-MAD (304 atoms): 8,902 s on 16 vCPUs (AMD EPYC).", "r²SCAN relaxations of forms, paths and saddles in the DFT code, 19 runs (304 atoms): 590 to 4,488 s each on 16 vCPUs (AMD EPYC, Intel Xeon).", "search for forms and paths on the learned potential PET-MAD, 8 runs (129 to 304 atoms): 3 to 3,276 s each on 8 vCPUs (AMD EPYC, Intel Xeon).", "r²SCAN single point, with a search for lower electronic states, in the DFT code, 15 runs (129 to 304 atoms): 36 to 86 s each on one H100.", "PBEsol stresses of the perfect crystal, for its lattice, in the DFT code (2 atoms): 5 s on 16 vCPUs (AMD EPYC).", "PBEsol single point, with a search for lower electronic states, in the DFT code, 4 runs (129 to 304 atoms): 23 to 42 s each on one H100.", "RPBE stresses of the perfect crystal, for its lattice, in the DFT code (2 atoms): 5 s on 16 vCPUs (AMD EPYC).", "RPBE single point, with a search for lower electronic states, in the DFT code, 4 runs (129 to 304 atoms): 29 to 41 s each on one H100.", "r²SCAN single point, with a search for lower electronic states, in the DFT code (303 atoms): 91 s on one H200.", "PBEsol single point, with a search for lower electronic states, in the DFT code, 2 runs (128 to 303 atoms): 22 to 64 s each on one H200.", "RPBE single point, with a search for lower electronic states, in the DFT code, 2 runs (128 to 303 atoms): 21 to 47 s each on one H200.", "r²SCAN relaxations of forms, paths and saddles in the DFT code, 3 runs (129 atoms): 286 to 385 s each on 8 vCPUs (AMD EPYC, Intel Xeon).", "r²SCAN single point, with a search for lower electronic states, in the DFT code (128 atoms): 307 s on 16 vCPUs (AMD EPYC)."]}